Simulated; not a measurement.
{"material": "I4/mcm Ba₃SiO₅(112) on Fm-3m LiI(110)", "family": "junctions of semiconductors and insulators", "design": {"substrate": "LiI", "film": "Ba3SiO5", "fit": 1}, "method": "One abrupt interface between two stoichiometric slabs in vacuum, at 0 K, with the film strained to the substrate. Indices are on the axes of each space group's standard setting. Each crystal was relaxed beforehand in r²SCAN+rVV10 in VASP. The learned potential PET-MAD ranked its faces and endings, and with D3 chose the arrangement, and but for magnetic metals and some other magnets set the film's thinning and inner displacements and each slab's far face, which DFT holds as they are. r²SCAN+rVV10 in our DFT code (PAW, 480 eV, dipole correction) relaxed up to 6 Å on each side of the interface, and the same atoms of each slab alone, for up to three pairs of endings. The values are those of the pair with the highest work of separation less the cost of its two cuts, which is the potential's less what the bare slabs gain in DFT. That pair's bare film is then compared, by its shape, with a table, made once beforehand, of the substrates that this library's calculations relaxed for the same cut of its face. Here the most like of them lies clearly above the lowest in a cell that tiles this one, of those with no more paired anions. So the film is also started from that lowest slab, strained to fit, and relaxed and run in the same way as the search's. It ends 0.11 J/m² lower, so the work of separation, the film's bare levels and the dipole are that film's. The field that carries the film's band edges to the interface in the joined cell is still fitted with the search's own film. Band edges are those of the unstrained bulk crystals in HSE06, plus any spin–orbit shift, lined up by the atoms' potentials in each slab's middle, and followed to the interface along any field there. The spin–orbit shifts of LiI and Ba₃SiO₅ are from r²SCAN in VASP.", "check_against_measurements": {"summary": "The valence offsets were compared with published measurements on 103 pairs, whatever face was measured, and the conduction offsets on 40, many of them derived from measured gaps. They were 0.91 and 0.93 eV off (root mean square). Half of the valence offsets were within 0.38 eV, but 19 missed by over 1 eV, and the worst by 3.9 eV. Sorted afterwards, those with a face that is said to be made neutral by a partly filled plane, or with a warning of a field, did no better than predicting no change, and those with a gap of over 6 eV were about 1.2 eV off. The work and the dipole are unchecked. About a fifth of the library was added after this comparison: most of its magnets, ordered alloys and semimetals, every crystal of over 24 atoms, and those with Pr, Nd or a noble gas.", "properties": {"valence offset": {"bar": "missed, with a mean error in a change of 0.92 eV, against a bar of 0.35 and 1.76 for predicting no change", "least_change_taken_as_resolved": "0.95 eV"}, "conduction offset": {"bar": "missed, with a mean error in a change of 0.70 eV, against a bar of 0.35 and 1.42 for predicting no change", "least_change_taken_as_resolved": "0.95 eV"}}}, "known_limit": "Our DFT code often warns that a k-mesh, which is shifted off Γ, lacks the crystal's symmetry. For 107 bulk crystals with that warning, the HSE06 gaps were within 0.1 eV of VASP's. Its effect on the slabs is untested.", "warnings": ["Nothing tests how far the two crystals would react in time, or whether this interface could be grown. Other faces, endings or oxygen contents can give very different values."], "caution": "Some of these results are doubtful; see the notes after them.", "substrate": {"formula": "LiI", "space_group": "Fm-3m", "lattice_lengths_A": [5.97, 5.97, 5.97], "face": "(110)", "cells_in_the_ending": 1, "outer_planes_before_relaxing": "LiI, LiI at 2.1 Å", "on_the_relaxed_bare_face": "each element's outermost atom lies at a depth of 0.0 Å for I and 0.4 Å for Li", "hse06_gap_eV": 4.96, "r2scan_rvv10_gap_without_spin_orbit_coupling_eV": 4.96, "spin_orbit_coupling_included": true, "bare_ionisation_energy_eV": 6.29, "bare_electron_affinity_eV": 1.33}, "film": {"formula": "Ba3SiO5", "space_group": "I4/mcm", "lattice_lengths_A": [7.252, 7.252, 11.241], "face": "(112)", "cells_in_the_ending": 1, "outer_planes_before_relaxing": "Ba₂O, BaO₂ at 1.3 Å, O at 1.6 Å, Si₂O₂ at 1.9 Å (the cut goes through a plane of Ba₄O₂, and leaves it partly filled, with Ba₂O)", "on_the_relaxed_bare_face": "each element's outermost atom lies at a depth of 0.0 Å for Ba, 0.1 Å for O and 1.6 Å for Si", "note": "The lattice lengths are the unstrained crystal's, and the bare levels the strained film's.", "hse06_gap_eV": 4.94, "r2scan_rvv10_gap_without_spin_orbit_coupling_eV": 3.93, "spin_orbit_coupling_included": true, "bare_ionisation_energy_eV": 3.31, "bare_electron_affinity_eV": -1.63}, "fit": "1 cell of Ba₃SiO₅(112) on 3 of LiI(110), with [11-1] along [1-1-2], in 75.6 Å² and 144 atoms; the film is strained by +0.8% and −3.9% in the plane and +1.0% along its normal", "values": {"valence_offset_eV": 0.48, "conduction_offset_eV": 0.46, "work_of_separation_J_per_m2": 0.6, "shortest_distance_across_A": 1.9, "interface_dipole_eV": -2.5, "alignment": "staggered (type II), with the lower conduction edge in LiI and the higher valence edge in Ba₃SiO₅"}, "standard_errors": {}, "definitions": {"valence_offset_eV": "The film's valence edge less the substrate's.", "conduction_offset_eV": "The film's conduction edge less the substrate's.", "work_of_separation_J_per_m2": "The energy to part the interface into two relaxed slabs, with the film still strained.", "shortest_distance_across_A": "The shortest distance between an atom of the substrate and one of the film.", "interface_dipole_eV": "How far joining raises the film's levels against the substrate's, from where a common vacuum level puts them."}, "search": ["the learned potential PET-MAD, with D3's dispersion, relaxed 32 placings, and has a work of separation of 0.39 J/m² for this one, against its own bare slabs", "LiI ends, before relaxing and in one cell of its face, in LiI, LiI at 2.1 Å", "Ba₃SiO₅ ends, before relaxing and in one cell of its face, in Ba₂O, BaO₂ at 1.3 Å, O at 1.6 Å, Si₂O₂ at 1.9 Å (the cut goes through a plane of Ba₄O₂, and leaves it partly filled, with Ba₂O)"], "other_endings": [], "bonding": "shortest distance across 1.90 Å (O–Li, the film's atom first); contacts within 1.17 times their covalent radii and 0.7 Å of both atoms' shortest: O–Li 4.0 per nm² at 1.90–2.26 Å, Ba–I 6.6 per nm² at 3.45–3.90 Å", "structure": {"cell_A": [[4.222, 5.97, 0.0], [-8.443, 5.97, 0.0], [0.0, 0.0, 51.84]], "symbols": "Li I Li I Li I Li I Li I Li I Li I Li I Li I Li I Li I Li I Li I Li I Li I Li I Li I Li I Li I Li I Li I Li I Li I Li I Li I Li I Li I Ba Ba O O O Ba O Si Si O O O Ba O O O Ba Ba Ba Ba O O O Ba O Si Si O O O Ba O O O Ba Ba Ba Ba O O O Ba O Si Si O O O Ba O O O Ba Ba Ba Ba O O O Ba O Si Si O O O Ba O O O Ba Ba Ba Ba O O O Ba O Si Si O O O Ba O O O Ba Ba", "substrate_atoms": 54, "positions_from_the_learned_potential_A": [[-4.22, 5.98, 7.19], [-4.21, 8.96, 6.76], [-2.1, 8.96, 8.69], [-2.11, 5.97, 8.97], [-4.22, 5.97, 11.1], [-4.22, 8.95, 11.02], [-2.11, 8.96, 13.1], [-2.11, 5.97, 13.1], [-4.22, 5.97, 15.21], [-4.22, 8.96, 15.21], [-2.11, 8.96, 17.32], [-2.11, 5.97, 17.32], [-4.22, 6.01, 19.19], [-4.23, 8.93, 19.46], [-2.16, 8.93, 21.55], [-1.98, 5.89, 21.38], [-4.21, 5.78, 22.94], [-4.04, 8.43, 23.63], [0.0, 0.01, 7.19], [0.01, 2.99, 6.76], [-6.32, 8.96, 8.69], [-6.33, 5.97, 8.97], [0.0, 0.0, 11.1], [-0.0, 2.98, 11.02], [-6.33, 8.96, 13.1], [-6.33, 5.97, 13.1], [-8.44, 5.97, 15.21], [-0.0, 2.99, 15.21], [2.11, 2.99, 17.32], [-6.33, 5.97, 17.32], [0.01, 0.03, 19.27], [0.06, 2.99, 19.53], [-6.1, 9.02, 21.66], [-6.51, 5.97, 21.59], [0.0, 1.05, 23.35], [0.32, 3.56, 24.25], [0.0, 5.98, 7.19], [-4.21, 2.99, 6.76], [-2.1, 2.99, 8.69], [2.11, 5.97, 8.97], [0.0, 5.97, 11.1], [-0.0, 8.95, 11.02], [-2.11, 2.99, 13.1], [2.11, 5.97, 13.1], [0.0, 5.97, 15.21], [-4.22, 2.99, 15.21], [-2.11, 2.99, 17.32], [2.11, 5.97, 17.32], [-0.01, 5.94, 19.19], [-0.03, 8.97, 19.39], [-2.24, 3.01, 21.28], [2.26, 6.05, 21.66], [0.01, 6.14, 23.28], [-4.16, 3.02, 23.45], [-3.3, 2.38, 44.92], [-5.36, 7.27, 45.08], [-4.93, 4.45, 44.84], [-1.13, 3.3, 43.81], [1.01, 1.77, 44.0], [1.26, 4.54, 43.95], [2.74, 6.63, 43.82], [-0.48, 1.87, 43.37], [-4.68, 4.84, 43.28], [-4.8, 9.1, 43.6], [-0.34, 6.67, 43.62], [-3.84, 6.22, 43.16], [-2.33, 8.24, 43.05], [-3.92, 3.59, 42.55], [-6.1, 5.05, 42.49], [-0.38, 1.79, 41.73], [-5.88, 7.65, 41.43], [-1.69, 4.75, 41.53], [-4.3, 11.02, 41.65], [1.06, 7.27, 41.44], [1.32, 4.43, 41.24], [-3.5, 8.83, 40.31], [-1.33, 7.32, 40.31], [-5.21, 4.14, 40.06], [-3.72, 6.2, 39.91], [-2.81, 7.52, 39.62], [1.43, 4.56, 39.6], [-2.8, 3.06, 39.61], [-7.02, 6.04, 39.61], [2.36, 5.86, 39.29], [-0.41, 1.96, 39.1], [2.11, 3.24, 38.92], [-0.05, 4.75, 38.93], [-2.71, 7.66, 37.99], [0.29, 7.38, 37.7], [-3.96, 10.39, 37.69], [-2.42, 4.81, 37.7], [-5.48, 6.99, 37.7], [-5.19, 4.15, 37.41], [-1.56, 2.6, 36.47], [0.59, 1.08, 36.46], [0.95, 3.88, 36.29], [2.4, 5.95, 36.1], [-0.89, 1.27, 35.79], [-5.09, 4.29, 35.77], [-5.1, 8.75, 35.79], [-0.88, 5.77, 35.79], [-4.16, 5.59, 35.47], [-2.71, 7.65, 35.27], [-0.2, 8.93, 35.1], [-2.35, 10.45, 35.11], [-0.79, 1.42, 34.16], [-6.24, 7.11, 33.87], [-2.05, 4.15, 33.87], [-4.72, 10.51, 33.87], [0.66, 6.72, 33.87], [0.95, 3.87, 33.58], [-3.86, 8.3, 32.65], [-1.71, 6.78, 32.63], [-1.36, 9.58, 32.47], [-4.13, 5.68, 32.27], [-3.2, 6.97, 31.96], [1.08, 4.03, 31.94], [-3.17, 2.54, 32.05], [-7.36, 5.53, 32.05], [2.0, 5.35, 31.7], [-0.76, 1.45, 31.5], [1.76, 2.71, 31.26], [-0.4, 4.22, 31.26], [-3.08, 7.12, 30.33], [-0.1, 6.77, 29.95], [-4.31, 9.85, 30.12], [-2.82, 4.28, 30.14], [-5.89, 6.49, 29.9], [-1.32, 9.73, 29.86], [-2.05, 1.99, 29.02], [0.11, 0.53, 29.1], [0.57, 3.29, 28.45], [2.06, 5.32, 28.48], [2.91, 6.68, 28.31], [-1.28, 9.67, 28.22], [-5.4, 8.4, 28.05], [-1.41, 4.95, 28.05], [-4.5, 4.91, 27.76], [-3.03, 7.02, 27.51], [-0.64, 8.24, 27.75], [-2.79, 9.78, 27.67], [-1.06, 1.05, 26.74], [-2.65, 3.19, 26.68], [-4.87, 10.24, 26.49]], "relaxed_positions_A": [[-4.22, 5.98, 7.19], [-4.21, 8.96, 6.76], [-2.1, 8.96, 8.69], [-2.11, 5.97, 8.97], [-4.22, 5.97, 11.1], [-4.22, 8.95, 11.02], [-2.11, 8.96, 13.1], [-2.11, 5.97, 13.1], [-4.22, 5.97, 15.21], [-4.22, 8.96, 15.21], [-2.11, 8.96, 17.32], [-2.11, 5.97, 17.32], [-4.31, 5.95, 19.38], [-4.22, 8.89, 19.45], [-2.19, 8.91, 21.54], [-2.01, 5.81, 21.37], [-4.22, 5.63, 22.96], [-4.0, 8.22, 23.77], [0.0, 0.01, 7.19], [0.01, 2.99, 6.76], [-6.32, 8.96, 8.69], [-6.33, 5.97, 8.97], [0.0, 0.0, 11.1], [-0.0, 2.98, 11.02], [-6.33, 8.96, 13.1], [-6.33, 5.97, 13.1], [-8.44, 5.97, 15.21], [0.0, 2.99, 15.21], [2.11, 2.99, 17.32], [-6.33, 5.97, 17.32], [0.02, -0.06, 19.4], [0.06, 2.93, 19.48], [-6.39, 8.87, 22.0], [-6.42, 5.88, 21.5], [1.23, 1.05, 27.2], [0.23, 3.58, 24.27], [0.0, 5.98, 7.19], [-4.21, 2.99, 6.76], [-2.1, 2.99, 8.69], [2.11, 5.97, 8.97], [0.0, 5.97, 11.1], [-0.0, 8.95, 11.02], [-2.11, 2.99, 13.1], [2.11, 5.97, 13.1], [0.0, 5.97, 15.21], [-4.22, 2.99, 15.21], [-2.11, 2.99, 17.32], [2.11, 5.97, 17.32], [0.14, 5.89, 19.4], [0.0, 8.91, 19.39], [-2.12, 2.84, 21.41], [2.26, 5.92, 21.53], [0.09, 6.02, 23.14], [-4.18, 2.89, 23.5], [-3.37, 2.56, 44.95], [-5.42, 7.44, 45.11], [-5.0, 4.63, 44.87], [-1.19, 3.47, 43.84], [0.94, 1.94, 44.03], [1.2, 4.71, 43.99], [2.68, 6.81, 43.86], [-0.55, 2.04, 43.41], [-4.74, 5.01, 43.32], [-4.87, 9.27, 43.64], [-0.4, 6.84, 43.65], [-3.9, 6.39, 43.19], [-2.4, 8.41, 43.08], [-3.99, 3.76, 42.58], [-6.16, 5.22, 42.53], [-0.45, 1.97, 41.77], [-5.94, 7.82, 41.46], [-1.76, 4.92, 41.56], [-4.37, 11.2, 41.68], [1.0, 7.44, 41.47], [1.26, 4.6, 41.28], [-3.56, 9.01, 40.35], [-1.4, 7.5, 40.34], [-5.27, 4.31, 40.1], [-3.78, 6.38, 39.94], [-2.87, 7.69, 39.65], [1.37, 4.74, 39.63], [-2.86, 3.23, 39.65], [-7.08, 6.22, 39.65], [2.3, 6.03, 39.33], [-0.47, 2.13, 39.13], [2.04, 3.41, 38.96], [-0.11, 4.92, 38.97], [-2.78, 7.83, 38.02], [0.22, 7.56, 37.73], [-4.03, 10.57, 37.73], [-2.48, 4.99, 37.73], [-5.55, 7.17, 37.73], [-5.25, 4.32, 37.44], [-1.62, 2.77, 36.51], [0.53, 1.26, 36.49], [0.88, 4.05, 36.33], [2.33, 6.12, 36.13], [-0.95, 1.45, 35.83], [-5.16, 4.46, 35.81], [-5.16, 8.93, 35.82], [-0.94, 5.94, 35.82], [-4.23, 5.76, 35.5], [-2.77, 7.83, 35.31], [-0.26, 9.11, 35.13], [-2.42, 10.62, 35.14], [-0.86, 1.59, 34.2], [-6.3, 7.28, 33.9], [-2.11, 4.32, 33.9], [-4.79, 10.69, 33.9], [0.59, 6.89, 33.91], [0.89, 4.05, 33.61], [-3.93, 8.47, 32.68], [-1.77, 6.95, 32.67], [-1.42, 9.75, 32.5], [-4.19, 5.85, 32.31], [-3.25, 7.14, 32.0], [1.0, 4.22, 31.98], [-3.28, 2.68, 31.98], [-7.44, 5.68, 32.02], [1.91, 5.53, 31.7], [-0.83, 1.62, 31.55], [1.68, 2.9, 31.28], [-0.48, 4.41, 31.29], [-3.14, 7.28, 30.36], [-0.2, 7.02, 30.08], [-4.34, 10.05, 30.18], [-2.94, 4.44, 30.12], [-5.88, 6.68, 30.05], [-1.48, 9.92, 29.88], [-2.07, 2.06, 29.0], [0.18, 0.71, 29.17], [0.43, 3.6, 28.65], [2.19, 5.39, 28.45], [3.0, 6.79, 28.34], [-1.45, 9.83, 28.23], [-5.89, 8.28, 27.72], [-1.59, 5.06, 28.01], [-4.69, 5.06, 27.74], [-3.11, 7.1, 27.4], [-0.79, 8.39, 27.82], [-2.99, 9.9, 27.68], [-0.77, 1.16, 26.81], [-2.74, 3.22, 26.68], [-5.15, 10.22, 26.34]], "largest_force_eV_per_A": 0.064}, "notes_on_the_results": {"warnings": ["Ba₃SiO₅'s bare levels, and so the dipole, are those of its partly filled plane, and may be far from a real surface's. So may the line-up, where the crystals hardly bond.", "The joined cell has rearranged, moving an atom of Li in LiI by 3.9 Å, and another search could end elsewhere.", "The crystals have begun to react or mix, and the values include that. These atoms have lost at least half of their shortest bonds to their own crystal, and are bonded to the other: 1 Li of LiI (from I to O).", "Alone, the slab of Ba₃SiO₅ has rearranged, moving an atom of Ba by 3.2 Å. Its bare levels are that slab's, and the work is measured against it.", "The joined cell is the search's own, and wasn't started again from the lower bare film, so it may not be the lowest. A lower one would have a higher work, and could have another line-up and dipole.", "The comparison with measurements had each search's own bare slabs and joined cell, so it doesn't test a work that is found this way."]}, "run_times": ["structure search with the learned potential PET-MAD and D3 (144 atoms): 274 s on 16 vCPUs (Intel Xeon).", "r²SCAN+rVV10 potentials and edges of a bulk crystal in our DFT code, 2 runs (2 to 18 atoms): 4 to 9 s each on 16 vCPUs (AMD EPYC).", "HSE06 band edges of a bulk crystal in our DFT code, 2 runs (2 to 18 atoms): 6 to 22 s each on 16 vCPUs (AMD EPYC, Intel Xeon).", "r²SCAN+rVV10 relaxation of a slab in our DFT code, 3 runs (54 to 144 atoms): 27 to 782 s each on 16 vCPUs (Intel Xeon).", "r²SCAN+rVV10 single point of a slab in our DFT code, 3 runs (54 to 144 atoms): 21 to 281 s each on 16 vCPUs (AMD EPYC, Intel Xeon).", "r²SCAN+rVV10 relaxation of the film that starts from the table's slab in our DFT code (90 atoms): 260 s on 16 vCPUs (Intel Xeon).", "r²SCAN+rVV10 single point of the film that starts from the table's slab in our DFT code (90 atoms): 159 s on 16 vCPUs (Intel Xeon).", "HSE06 band edges of LiI, at listed points and over the zone, in our DFT code (2 atoms): 10 s on 16 vCPUs (AMD EPYC).", "HSE06 band edges of Ba₃SiO₅, at listed points and over the zone, in our DFT code (18 atoms): 20 s on 16 vCPUs (AMD EPYC)."]}